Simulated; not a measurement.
{"series": "On bare monoclinic ZrO₂(-111), a reagent hands one F to one Zr atom, while the rest of it bonds to an O atom", "what_changes": "the reagent", "about": "These values are gathered from the members' own records, and the series may have further members that aren't given here. A pair of members is compared in the methods that have both. The methods disagree on it if two put it in opposite orders, each by more than any stated margin, and it's otherwise too close to tell if one is within that margin. Signs are counted likewise. A percentage is null where the mean size is within the margin. Agreement between methods doesn't show that they're right.", "quantities": [{"quantity": "the barrier from the lowest earlier minimum on the surface to the saddle, in eV", "methods_and_checks": ["A model of a step in thermal atomic layer etching. Materials and reagents are varied systematically, so this pair needn't be a known or workable etch. A star marks what is bound to the surface. Each gas is the one written molecule, though some would condense or form dimers, as those of Al and Ga do strongly. Plane-wave PAW DFT on slabs in the DFT code, with no zero-point terms. A learned potential proposed the structures, r²SCAN+rVV10 converged them, and any other method is a single point on those. This sort of step hasn't been checked against measurements on surfaces. RPBE has no dispersion term, so can put a state that dispersion binds, as it does a large adsorbed molecule, far too high. The methods' agreement is therefore also counted without it. A search with twice the effort and another seed led DFT to a highest saddle or a product over 0.1 eV lower in 8 of 28 repeated cases (by up to 1.19 eV), and to another sort of outcome in 3. On bare oxides alone, it found a lower one in 4 of 7. Products in which the halogen has also taken the site of one of the surface's O weren't sought, so the series leave out the few that turned up. "], "members": [{"member": "BF₃", "note": "O* + BF₃ → O–BF₂* + F*. B goes to a bridging O of the same Zr atom. The B–O bond is already made at the path's start, so its saddle is only a later part's, and an earlier one may lie higher. The ligand lands beside the reacting atom. Its own record lists a doubt.", "r²SCAN+rVV10": 0.28, "HSE06-D3(BJ)": 0.29, "rev-vdW-DF2": 0.22, "RPBE": 0.11, "ωB97M-V": 0.28}, {"member": "CF₄", "note": "O* + CF₄ → O–CF₃* + F*. C goes to a bridging O of the same Zr atom.", "r²SCAN+rVV10": 2.1, "HSE06-D3(BJ)": 2.34, "rev-vdW-DF2": 1.92, "RPBE": 2.07, "ωB97M-V": 2.35}, {"member": "COF₂", "note": "No reliable value was found."}, {"member": "NbF₅", "note": "O* + NbF₅ → O–NbF₄* + F*. Nb goes to a bridging O of the same Zr atom. The Nb–O bond is already made at the path's start, and its forming may have a barrier.", "r²SCAN+rVV10": 0.44, "HSE06-D3(BJ)": 0.42, "rev-vdW-DF2": 0.42, "RPBE": 0.4, "ωB97M-V": 0.45}, {"member": "SF₄", "note": "O* + SF₄ → O–SF₃* + F*. S goes to a bridging O of the same Zr atom. A path with no barrier was found."}, {"member": "SiF₄", "note": "O* + SiF₄ → O–SiF₃* + F*. Si goes to a bridging O of the same Zr atom. The Si–O bond is already made at the path's start, so its saddle is only a later part's, and an earlier one may lie higher. Its own record lists a doubt.", "r²SCAN+rVV10": 0.13, "HSE06-D3(BJ)": 0.11, "rev-vdW-DF2": 0.08, "RPBE": -0.02, "ωB97M-V": 0.12}, {"member": "TiF₄", "note": "O* + TiF₄ → O–TiF₃* + F*. Ti goes to a bridging O that isn't bonded to that Zr atom.", "r²SCAN+rVV10": 0.34, "HSE06-D3(BJ)": 0.36, "rev-vdW-DF2": 0.24, "RPBE": 0.1, "ωB97M-V": 0.34}], "agreement": {"margin": 0.03, "all methods but RPBE": {"on_each_member's_sign": {"agree": 5, "disagree": 0}, "on_each_pair's_order": {"agree": 9, "disagree": 0, "too_close_to_tell": 1}}, "all methods": {"on_each_member's_sign": {"agree": 4, "disagree": 0, "too_close_to_tell": 1}, "on_each_pair's_order": {"agree": 9, "disagree": 0, "too_close_to_tell": 1}}, "HSE06-D3(BJ) against r²SCAN+rVV10": {"on_each_member's_sign": {"agree": 5, "disagree": 0}, "on_each_pair's_order": {"agree": 10, "disagree": 0}, "mean_difference": 0.046, "mean_absolute_difference_as_percent_of_the_mean_size": 9.4, "mean_absolute_difference_in_changes_between_members_as_percent_of_their_mean_size": 13.7}, "rev-vdW-DF2 against r²SCAN+rVV10": {"on_each_member's_sign": {"agree": 5, "disagree": 0}, "on_each_pair's_order": {"agree": 9, "disagree": 0, "too_close_to_tell": 1}, "mean_difference": -0.082, "mean_absolute_difference_as_percent_of_the_mean_size": 12.5, "mean_absolute_difference_in_changes_between_members_as_percent_of_their_mean_size": 9.0}, "ωB97M-V against r²SCAN+rVV10": {"on_each_member's_sign": {"agree": 5, "disagree": 0}, "on_each_pair's_order": {"agree": 10, "disagree": 0}, "mean_difference": 0.05, "mean_absolute_difference_as_percent_of_the_mean_size": 8.2, "mean_absolute_difference_in_changes_between_members_as_percent_of_their_mean_size": 12.9}, "RPBE against r²SCAN+rVV10": {"on_each_member's_sign": {"agree": 4, "disagree": 0, "too_close_to_tell": 1}, "on_each_pair's_order": {"agree": 9, "disagree": 0, "too_close_to_tell": 1}, "mean_difference": -0.126, "mean_absolute_difference_as_percent_of_the_mean_size": 19.1, "mean_absolute_difference_in_changes_between_members_as_percent_of_their_mean_size": 13.4}}}, {"quantity": "the largest rise on the whole way from the reactants to the products, any desorption included, in eV", "methods_and_checks": ["A model of a step in thermal atomic layer etching. Materials and reagents are varied systematically, so this pair needn't be a known or workable etch. A star marks what is bound to the surface. Each gas is the one written molecule, though some would condense or form dimers, as those of Al and Ga do strongly. Plane-wave PAW DFT on slabs in the DFT code, with no zero-point terms. A learned potential proposed the structures, r²SCAN+rVV10 converged them, and any other method is a single point on those. This sort of step hasn't been checked against measurements on surfaces. RPBE has no dispersion term, so can put a state that dispersion binds, as it does a large adsorbed molecule, far too high. The methods' agreement is therefore also counted without it. A search with twice the effort and another seed led DFT to a highest saddle or a product over 0.1 eV lower in 8 of 28 repeated cases (by up to 1.19 eV), and to another sort of outcome in 3. On bare oxides alone, it found a lower one in 4 of 7. Products in which the halogen has also taken the site of one of the surface's O weren't sought, so the series leave out the few that turned up. "], "members": [{"member": "BF₃", "note": "O* + BF₃ → O–BF₂* + F*. B goes to a bridging O of the same Zr atom. The B–O bond is already made at the path's start, so its saddle is only a later part's, and an earlier one may lie higher. The ligand lands beside the reacting atom. Its own record lists a doubt.", "r²SCAN+rVV10": 0.28, "HSE06-D3(BJ)": 0.29, "rev-vdW-DF2": 0.22, "RPBE": 0.11, "ωB97M-V": 0.28}, {"member": "CF₄", "note": "O* + CF₄ → O–CF₃* + F*. C goes to a bridging O of the same Zr atom.", "r²SCAN+rVV10": 2.1, "HSE06-D3(BJ)": 2.34, "rev-vdW-DF2": 1.92, "RPBE": 2.33, "ωB97M-V": 2.35}, {"member": "COF₂", "note": "No reliable value was found."}, {"member": "NbF₅", "note": "O* + NbF₅ → O–NbF₄* + F*. Nb goes to a bridging O of the same Zr atom. The Nb–O bond is already made at the path's start, and its forming may have a barrier.", "r²SCAN+rVV10": 0.44, "HSE06-D3(BJ)": 0.42, "rev-vdW-DF2": 0.42, "RPBE": 0.4, "ωB97M-V": 0.45}, {"member": "SF₄", "note": "O* + SF₄ → O–SF₃* + F*. S goes to a bridging O of the same Zr atom. A path with no barrier was found. The rise from the adsorbed complex is unknown."}, {"member": "SiF₄", "note": "O* + SiF₄ → O–SiF₃* + F*. Si goes to a bridging O of the same Zr atom. The Si–O bond is already made at the path's start, so its saddle is only a later part's, and an earlier one may lie higher. Its own record lists a doubt.", "r²SCAN+rVV10": 0.13, "HSE06-D3(BJ)": 0.11, "rev-vdW-DF2": 0.08, "RPBE": -0.02, "ωB97M-V": 0.12}, {"member": "TiF₄", "note": "O* + TiF₄ → O–TiF₃* + F*. Ti goes to a bridging O that isn't bonded to that Zr atom.", "r²SCAN+rVV10": 0.34, "HSE06-D3(BJ)": 0.36, "rev-vdW-DF2": 0.24, "RPBE": 0.1, "ωB97M-V": 0.34}], "agreement": {"margin": 0.03, "all methods but RPBE": {"on_each_member's_sign": {"agree": 5, "disagree": 0}, "on_each_pair's_order": {"agree": 9, "disagree": 0, "too_close_to_tell": 1}}, "all methods": {"on_each_member's_sign": {"agree": 4, "disagree": 0, "too_close_to_tell": 1}, "on_each_pair's_order": {"agree": 9, "disagree": 0, "too_close_to_tell": 1}}, "HSE06-D3(BJ) against r²SCAN+rVV10": {"on_each_member's_sign": {"agree": 5, "disagree": 0}, "on_each_pair's_order": {"agree": 10, "disagree": 0}, "mean_difference": 0.046, "mean_absolute_difference_as_percent_of_the_mean_size": 9.4, "mean_absolute_difference_in_changes_between_members_as_percent_of_their_mean_size": 13.7}, "rev-vdW-DF2 against r²SCAN+rVV10": {"on_each_member's_sign": {"agree": 5, "disagree": 0}, "on_each_pair's_order": {"agree": 9, "disagree": 0, "too_close_to_tell": 1}, "mean_difference": -0.082, "mean_absolute_difference_as_percent_of_the_mean_size": 12.5, "mean_absolute_difference_in_changes_between_members_as_percent_of_their_mean_size": 9.0}, "ωB97M-V against r²SCAN+rVV10": {"on_each_member's_sign": {"agree": 5, "disagree": 0}, "on_each_pair's_order": {"agree": 10, "disagree": 0}, "mean_difference": 0.05, "mean_absolute_difference_as_percent_of_the_mean_size": 8.2, "mean_absolute_difference_in_changes_between_members_as_percent_of_their_mean_size": 12.9}, "RPBE against r²SCAN+rVV10": {"on_each_member's_sign": {"agree": 4, "disagree": 0, "too_close_to_tell": 1}, "on_each_pair's_order": {"agree": 9, "disagree": 0, "too_close_to_tell": 1}, "mean_difference": -0.074, "mean_absolute_difference_as_percent_of_the_mean_size": 25.2, "mean_absolute_difference_in_changes_between_members_as_percent_of_their_mean_size": 26.1}}}, {"quantity": "the saddle's energy from the gas, in eV", "methods_and_checks": ["A model of a step in thermal atomic layer etching. Materials and reagents are varied systematically, so this pair needn't be a known or workable etch. A star marks what is bound to the surface. Each gas is the one written molecule, though some would condense or form dimers, as those of Al and Ga do strongly. Plane-wave PAW DFT on slabs in the DFT code, with no zero-point terms. A learned potential proposed the structures, r²SCAN+rVV10 converged them, and any other method is a single point on those. This sort of step hasn't been checked against measurements on surfaces. RPBE has no dispersion term, so can put a state that dispersion binds, as it does a large adsorbed molecule, far too high. The methods' agreement is therefore also counted without it. A search with twice the effort and another seed led DFT to a highest saddle or a product over 0.1 eV lower in 8 of 28 repeated cases (by up to 1.19 eV), and to another sort of outcome in 3. On bare oxides alone, it found a lower one in 4 of 7. Products in which the halogen has also taken the site of one of the surface's O weren't sought, so the series leave out the few that turned up. "], "members": [{"member": "BF₃", "note": "O* + BF₃ → O–BF₂* + F*. B goes to a bridging O of the same Zr atom. The B–O bond is already made at the path's start, so its saddle is only a later part's, and an earlier one may lie higher. The ligand lands beside the reacting atom. Its own record lists a doubt.", "r²SCAN+rVV10": -2.2, "HSE06-D3(BJ)": -2.09, "rev-vdW-DF2": -1.88, "RPBE": -1.07, "ωB97M-V": -2.26}, {"member": "CF₄", "note": "O* + CF₄ → O–CF₃* + F*. C goes to a bridging O of the same Zr atom.", "r²SCAN+rVV10": 1.69, "HSE06-D3(BJ)": 2.06, "rev-vdW-DF2": 1.66, "RPBE": 2.33, "ωB97M-V": 1.94}, {"member": "COF₂", "note": "No reliable value was found."}, {"member": "NbF₅", "note": "O* + NbF₅ → O–NbF₄* + F*. Nb goes to a bridging O of the same Zr atom. The Nb–O bond is already made at the path's start, and its forming may have a barrier.", "r²SCAN+rVV10": -2.95, "HSE06-D3(BJ)": -3.03, "rev-vdW-DF2": -2.47, "RPBE": -1.28, "ωB97M-V": -3.05}, {"member": "SF₄", "note": "O* + SF₄ → O–SF₃* + F*. S goes to a bridging O of the same Zr atom. A path with no barrier was found."}, {"member": "SiF₄", "note": "O* + SiF₄ → O–SiF₃* + F*. Si goes to a bridging O of the same Zr atom. The Si–O bond is already made at the path's start, so its saddle is only a later part's, and an earlier one may lie higher. Its own record lists a doubt.", "r²SCAN+rVV10": -1.87, "HSE06-D3(BJ)": -1.86, "rev-vdW-DF2": -1.5, "RPBE": -0.48, "ωB97M-V": -1.96}, {"member": "TiF₄", "note": "O* + TiF₄ → O–TiF₃* + F*. Ti goes to a bridging O that isn't bonded to that Zr atom.", "r²SCAN+rVV10": -2.63, "HSE06-D3(BJ)": -2.58, "rev-vdW-DF2": -2.1, "RPBE": -0.77, "ωB97M-V": -2.67}], "agreement": {"margin": 0.03, "all methods but RPBE": {"on_each_member's_sign": {"agree": 5, "disagree": 0}, "on_each_pair's_order": {"agree": 10, "disagree": 0}}, "all methods": {"on_each_member's_sign": {"agree": 5, "disagree": 0}, "on_each_pair's_order": {"agree": 9, "disagree": 1}}, "HSE06-D3(BJ) against r²SCAN+rVV10": {"on_each_member's_sign": {"agree": 5, "disagree": 0}, "on_each_pair's_order": {"agree": 10, "disagree": 0}, "mean_difference": 0.092, "mean_absolute_difference_as_percent_of_the_mean_size": 5.5, "mean_absolute_difference_in_changes_between_members_as_percent_of_their_mean_size": 10.0}, "rev-vdW-DF2 against r²SCAN+rVV10": {"on_each_member's_sign": {"agree": 5, "disagree": 0}, "on_each_pair's_order": {"agree": 10, "disagree": 0}, "mean_difference": 0.334, "mean_absolute_difference_as_percent_of_the_mean_size": 15.3, "mean_absolute_difference_in_changes_between_members_as_percent_of_their_mean_size": 12.7}, "ωB97M-V against r²SCAN+rVV10": {"on_each_member's_sign": {"agree": 5, "disagree": 0}, "on_each_pair's_order": {"agree": 10, "disagree": 0}, "mean_difference": -0.008, "mean_absolute_difference_as_percent_of_the_mean_size": 4.8, "mean_absolute_difference_in_changes_between_members_as_percent_of_their_mean_size": 7.5}, "RPBE against r²SCAN+rVV10": {"on_each_member's_sign": {"agree": 5, "disagree": 0}, "on_each_pair's_order": {"agree": 9, "disagree": 1}, "mean_difference": 1.34, "mean_absolute_difference_as_percent_of_the_mean_size": 59.0, "mean_absolute_difference_in_changes_between_members_as_percent_of_their_mean_size": 29.7}}}, {"quantity": "the adsorption energy, in eV", "methods_and_checks": ["A model of a step in thermal atomic layer etching. Materials and reagents are varied systematically, so this pair needn't be a known or workable etch. A star marks what is bound to the surface. Each gas is the one written molecule, though some would condense or form dimers, as those of Al and Ga do strongly. Plane-wave PAW DFT on slabs in the DFT code, with no zero-point terms. A learned potential proposed the structures, r²SCAN+rVV10 converged them, and any other method is a single point on those. This sort of step hasn't been checked against measurements on surfaces. RPBE has no dispersion term, so can put a state that dispersion binds, as it does a large adsorbed molecule, far too high. The methods' agreement is therefore also counted without it. A search with twice the effort and another seed led DFT to a highest saddle or a product over 0.1 eV lower in 8 of 28 repeated cases (by up to 1.19 eV), and to another sort of outcome in 3. On bare oxides alone, it found a lower one in 4 of 7. Products in which the halogen has also taken the site of one of the surface's O weren't sought, so the series leave out the few that turned up. "], "members": [{"member": "BF₃", "note": "O* + BF₃ → O–BF₂* + F*. The gas is bound as an adduct, by its B to the surface's O. The ligand lands beside the reacting atom. Its own record lists a doubt.", "r²SCAN+rVV10": -2.48, "HSE06-D3(BJ)": -2.37, "rev-vdW-DF2": -2.1, "RPBE": -1.18, "ωB97M-V": -2.54}, {"member": "CF₄", "note": "O* + CF₄ → O–CF₃* + F*.", "r²SCAN+rVV10": -0.42, "HSE06-D3(BJ)": -0.29, "rev-vdW-DF2": -0.26, "RPBE": 0.27, "ωB97M-V": -0.41}, {"member": "COF₂", "note": "O* + COF₂ → O–COF* + F*. The gas is bound as an adduct, by its C to the surface's O. The ligand lands beside the reacting atom. Its own record lists a doubt.", "r²SCAN+rVV10": -1.8, "HSE06-D3(BJ)": -1.85, "rev-vdW-DF2": -1.49, "RPBE": -0.73, "ωB97M-V": -1.85}, {"member": "NbF₅", "note": "O* + NbF₅ → O–NbF₄* + F*. The gas is bound as an adduct, by its Nb to the surface's O.", "r²SCAN+rVV10": -3.39, "HSE06-D3(BJ)": -3.45, "rev-vdW-DF2": -2.89, "RPBE": -1.68, "ωB97M-V": -3.5}, {"member": "SF₄", "note": "O* + SF₄ → O–SF₃* + F*.", "r²SCAN+rVV10": -0.93, "HSE06-D3(BJ)": -0.77, "rev-vdW-DF2": -0.78, "RPBE": 0.12, "ωB97M-V": -0.83}, {"member": "SiF₄", "note": "O* + SiF₄ → O–SiF₃* + F*. The gas is bound as an adduct, by its Si to the surface's O. Its own record lists a doubt.", "r²SCAN+rVV10": -2.0, "HSE06-D3(BJ)": -1.97, "rev-vdW-DF2": -1.58, "RPBE": -0.46, "ωB97M-V": -2.09}, {"member": "TiF₄", "note": "O* + TiF₄ → O–TiF₃* + F*. The gas is bound as an adduct, by its Ti to the surface's O.", "r²SCAN+rVV10": -2.97, "HSE06-D3(BJ)": -2.94, "rev-vdW-DF2": -2.35, "RPBE": -0.86, "ωB97M-V": -3.01}], "agreement": {"margin": 0.03, "all methods but RPBE": {"on_each_member's_sign": {"agree": 7, "disagree": 0}, "on_each_pair's_order": {"agree": 21, "disagree": 0}}, "all methods": {"on_each_member's_sign": {"agree": 5, "disagree": 2}, "on_each_pair's_order": {"agree": 19, "disagree": 2}}, "HSE06-D3(BJ) against r²SCAN+rVV10": {"on_each_member's_sign": {"agree": 7, "disagree": 0}, "on_each_pair's_order": {"agree": 21, "disagree": 0}, "mean_difference": 0.05, "mean_absolute_difference_as_percent_of_the_mean_size": 4.1, "mean_absolute_difference_in_changes_between_members_as_percent_of_their_mean_size": 8.0}, "rev-vdW-DF2 against r²SCAN+rVV10": {"on_each_member's_sign": {"agree": 7, "disagree": 0}, "on_each_pair's_order": {"agree": 21, "disagree": 0}, "mean_difference": 0.363, "mean_absolute_difference_as_percent_of_the_mean_size": 18.2, "mean_absolute_difference_in_changes_between_members_as_percent_of_their_mean_size": 16.1}, "ωB97M-V against r²SCAN+rVV10": {"on_each_member's_sign": {"agree": 7, "disagree": 0}, "on_each_pair's_order": {"agree": 21, "disagree": 0}, "mean_difference": -0.0343, "mean_absolute_difference_as_percent_of_the_mean_size": 3.3, "mean_absolute_difference_in_changes_between_members_as_percent_of_their_mean_size": 6.2}, "RPBE against r²SCAN+rVV10": {"on_each_member's_sign": {"agree": 5, "disagree": 2}, "on_each_pair's_order": {"agree": 19, "disagree": 2}, "mean_difference": 1.35, "mean_absolute_difference_as_percent_of_the_mean_size": 67.7, "mean_absolute_difference_in_changes_between_members_as_percent_of_their_mean_size": 44.3}}}, {"quantity": "the reaction energy, in eV", "methods_and_checks": ["A model of a step in thermal atomic layer etching. Materials and reagents are varied systematically, so this pair needn't be a known or workable etch. A star marks what is bound to the surface. Each gas is the one written molecule, though some would condense or form dimers, as those of Al and Ga do strongly. Plane-wave PAW DFT on slabs in the DFT code, with no zero-point terms. A learned potential proposed the structures, r²SCAN+rVV10 converged them, and any other method is a single point on those. This sort of step hasn't been checked against measurements on surfaces. RPBE has no dispersion term, so can put a state that dispersion binds, as it does a large adsorbed molecule, far too high. The methods' agreement is therefore also counted without it. A search with twice the effort and another seed led DFT to a highest saddle or a product over 0.1 eV lower in 8 of 28 repeated cases (by up to 1.19 eV), and to another sort of outcome in 3. On bare oxides alone, it found a lower one in 4 of 7. Products in which the halogen has also taken the site of one of the surface's O weren't sought, so the series leave out the few that turned up. "], "members": [{"member": "BF₃", "note": "O* + BF₃ → O–BF₂* + F*. It's to the lowest product that was found, and not the path's own. In that product the ligand is mainly on another metal atom than the reacting one. Its own record lists a doubt. r²SCAN+rVV10 chose that product, and in RPBE the path's own is lower.", "r²SCAN+rVV10": -2.4, "HSE06-D3(BJ)": -2.17, "rev-vdW-DF2": -1.95, "ωB97M-V": -2.47}, {"member": "CF₄", "note": "O* + CF₄ → O–CF₃* + F*. It's to the lowest product that was found, and not the path's own. In that product the ligand is mainly on another metal atom than the reacting one.", "r²SCAN+rVV10": -2.65, "HSE06-D3(BJ)": -2.4, "rev-vdW-DF2": -2.33, "RPBE": -1.38, "ωB97M-V": -2.71}, {"member": "COF₂", "note": "O* + COF₂ → O–COF* + F*. The ligand lands beside the reacting atom. Its own record lists a doubt. ", "r²SCAN+rVV10": -3.1, "HSE06-D3(BJ)": -3.03, "rev-vdW-DF2": -2.77, "RPBE": -1.99, "ωB97M-V": -3.13}, {"member": "NbF₅", "note": "O* + NbF₅ → O–NbF₄* + F*. It's to the lowest product that was found, and not the path's own.", "r²SCAN+rVV10": -3.87, "HSE06-D3(BJ)": -3.87, "rev-vdW-DF2": -3.24, "RPBE": -1.7, "ωB97M-V": -3.99}, {"member": "SF₄", "note": "O* + SF₄ → O–SF₃* + F*. It's to the lowest product that was found, and not the path's own. In that product the ligand is mainly on another metal atom than the reacting one.", "r²SCAN+rVV10": -3.04, "HSE06-D3(BJ)": -2.97, "rev-vdW-DF2": -2.66, "RPBE": -1.55, "ωB97M-V": -3.02}, {"member": "SiF₄", "note": "O* + SiF₄ → O–SiF₃* + F*. It's to the lowest product that was found, and not the path's own. In that product the ligand is mainly on another metal atom than the reacting one. Its own record lists a doubt.", "r²SCAN+rVV10": -2.36, "HSE06-D3(BJ)": -2.24, "rev-vdW-DF2": -1.96, "RPBE": -0.86, "ωB97M-V": -2.46}, {"member": "TiF₄", "note": "O* + TiF₄ → O–TiF₃* + F*. It's to the lowest product that was found, and not the path's own. In that product the ligand is mainly on another metal atom than the reacting one.", "r²SCAN+rVV10": -3.14, "HSE06-D3(BJ)": -3.13, "rev-vdW-DF2": -2.55, "RPBE": -1.19, "ωB97M-V": -3.19}]}]}